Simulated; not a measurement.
{"series": "On CaF₂(111), one Ca atom takes one NH₃ after another", "what_changes": "their number", "about": "These values are gathered from the members' own records, and the series may have further members that aren't given here. A pair of members is compared in the methods that have both. The methods disagree on it if two put it in opposite orders, each by more than any stated margin, and it's otherwise too close to tell if one is within that margin. Signs are counted likewise. A percentage is null where the mean size is within the margin. Agreement between methods doesn't show that they're right.", "quantities": [{"quantity": "the energy of the whole removal from this site, in eV", "methods_and_checks": ["A model of a step in thermal atomic layer etching. Materials and reagents are varied systematically, so this pair needn't be a known or workable etch. Each value is the energy of its equation's right side less the left, so a large positive one is a very unfavourable step. What isn't in square brackets is a gas. Each gas is the one written molecule, though some would condense or form dimers, as those of Al and Ga do strongly. Plane-wave PAW DFT, with no zero-point terms. Learned potentials proposed the structures, r²SCAN+rVV10 converged them, and any other method is a single point on those. RPBE has no dispersion term, so can put a state that dispersion binds, as it does a large adsorbed molecule, far too high. This sort of step hasn't been checked against measurements on surfaces. With two or more ligands on the atom, one search alone can miss a far lower form. "], "members": [{"member": "1", "note": "[surface] + NH₃ → [vacancy] + CaF₂(NH₃).", "r²SCAN+rVV10": 5.59, "HSE06-D3(BJ)": 5.5, "rev-vdW-DF2": 5.02, "RPBE": 3.98, "ωB97M-V": 5.69}, {"member": "2", "note": "[surface] + 2 NH₃ → [vacancy] + CaF₂(NH₃)₂.", "r²SCAN+rVV10": 4.69, "HSE06-D3(BJ)": 4.62, "rev-vdW-DF2": 4.18, "RPBE": 3.3, "ωB97M-V": 4.81}], "agreement": {"margin": 0.03, "all methods but RPBE": {"on_each_member's_sign": {"agree": 2, "disagree": 0}, "on_each_pair's_order": {"agree": 1, "disagree": 0}}, "all methods": {"on_each_member's_sign": {"agree": 2, "disagree": 0}, "on_each_pair's_order": {"agree": 1, "disagree": 0}}, "HSE06-D3(BJ) against r²SCAN+rVV10": {"on_each_member's_sign": {"agree": 2, "disagree": 0}, "on_each_pair's_order": {"agree": 1, "disagree": 0}, "mean_difference": -0.08, "mean_absolute_difference_as_percent_of_the_mean_size": 1.6, "mean_absolute_difference_in_changes_between_members_as_percent_of_their_mean_size": 2.2}, "rev-vdW-DF2 against r²SCAN+rVV10": {"on_each_member's_sign": {"agree": 2, "disagree": 0}, "on_each_pair's_order": {"agree": 1, "disagree": 0}, "mean_difference": -0.54, "mean_absolute_difference_as_percent_of_the_mean_size": 10.5, "mean_absolute_difference_in_changes_between_members_as_percent_of_their_mean_size": 6.7}, "ωB97M-V against r²SCAN+rVV10": {"on_each_member's_sign": {"agree": 2, "disagree": 0}, "on_each_pair's_order": {"agree": 1, "disagree": 0}, "mean_difference": 0.11, "mean_absolute_difference_as_percent_of_the_mean_size": 2.1, "mean_absolute_difference_in_changes_between_members_as_percent_of_their_mean_size": 2.2}, "RPBE against r²SCAN+rVV10": {"on_each_member's_sign": {"agree": 2, "disagree": 0}, "on_each_pair's_order": {"agree": 1, "disagree": 0}, "mean_difference": -1.5, "mean_absolute_difference_as_percent_of_the_mean_size": 29.2, "mean_absolute_difference_in_changes_between_members_as_percent_of_their_mean_size": 24.4}}}, {"quantity": "the energy of the whole removal from the bulk crystal, in eV", "methods_and_checks": ["A model of a step in thermal atomic layer etching. Materials and reagents are varied systematically, so this pair needn't be a known or workable etch. Each value is the energy of its equation's right side less the left, so a large positive one is a very unfavourable step. What isn't in square brackets is a gas. Each gas is the one written molecule, though some would condense or form dimers, as those of Al and Ga do strongly. Plane-wave PAW DFT, with no zero-point terms. Learned potentials proposed the structures, r²SCAN+rVV10 converged them, and any other method is a single point on those. RPBE has no dispersion term, so can put a state that dispersion binds, as it does a large adsorbed molecule, far too high. This sort of step hasn't been checked against measurements on surfaces. With two or more ligands on the atom, one search alone can miss a far lower form. "], "members": [{"member": "1", "note": "[Ca's share of the crystal] + NH₃ → CaF₂(NH₃).", "r²SCAN+rVV10": 3.65, "HSE06-D3(BJ)": 3.61, "rev-vdW-DF2": 3.23, "RPBE": 2.43, "ωB97M-V": 3.63}, {"member": "2", "note": "[Ca's share of the crystal] + 2 NH₃ → CaF₂(NH₃)₂.", "r²SCAN+rVV10": 2.75, "HSE06-D3(BJ)": 2.74, "rev-vdW-DF2": 2.39, "RPBE": 1.75, "ωB97M-V": 2.75}], "agreement": {"margin": 0.03, "all methods but RPBE": {"on_each_member's_sign": {"agree": 2, "disagree": 0}, "on_each_pair's_order": {"agree": 1, "disagree": 0}}, "all methods": {"on_each_member's_sign": {"agree": 2, "disagree": 0}, "on_each_pair's_order": {"agree": 1, "disagree": 0}}, "HSE06-D3(BJ) against r²SCAN+rVV10": {"on_each_member's_sign": {"agree": 2, "disagree": 0}, "on_each_pair's_order": {"agree": 1, "disagree": 0}, "mean_difference": -0.025, "mean_absolute_difference_as_percent_of_the_mean_size": 0.8, "mean_absolute_difference_in_changes_between_members_as_percent_of_their_mean_size": 3.3}, "rev-vdW-DF2 against r²SCAN+rVV10": {"on_each_member's_sign": {"agree": 2, "disagree": 0}, "on_each_pair's_order": {"agree": 1, "disagree": 0}, "mean_difference": -0.39, "mean_absolute_difference_as_percent_of_the_mean_size": 12.2, "mean_absolute_difference_in_changes_between_members_as_percent_of_their_mean_size": 6.7}, "ωB97M-V against r²SCAN+rVV10": {"on_each_member's_sign": {"agree": 2, "disagree": 0}, "on_each_pair's_order": {"agree": 1, "disagree": 0}, "mean_difference": -0.01, "mean_absolute_difference_as_percent_of_the_mean_size": 0.3, "mean_absolute_difference_in_changes_between_members_as_percent_of_their_mean_size": 2.2}, "RPBE against r²SCAN+rVV10": {"on_each_member's_sign": {"agree": 2, "disagree": 0}, "on_each_pair's_order": {"agree": 1, "disagree": 0}, "mean_difference": -1.11, "mean_absolute_difference_as_percent_of_the_mean_size": 34.7, "mean_absolute_difference_in_changes_between_members_as_percent_of_their_mean_size": 24.4}}}]}